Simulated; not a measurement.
{"material": "R-3m Sb(0001) on C2/c GdNbO₄(010)", "family": "metals on semiconductors and insulators", "design": {"substrate": "GdNbO4", "film": "Sb", "fit": 1}, "method": "One abrupt interface between two stoichiometric slabs in vacuum, at 0 K, with the film strained to the substrate. Indices are on the axes of each space group's standard setting. Each crystal was relaxed beforehand in r²SCAN+rVV10 in VASP. The learned potential PET-MAD ranked its faces and endings, and with D3 chose the arrangement, and but for magnetic metals and some other magnets set the film's thinning and inner displacements and each slab's far face, which DFT holds as they are. r²SCAN+rVV10 in our DFT code (PAW, 480 eV, dipole correction) relaxed up to 6 Å on each side of the interface, and the same atoms of each slab alone, for up to three pairs of endings. The values are those of the pair with the highest work of separation less the cost of its two cuts, which is the potential's less what the bare slabs gain in DFT. Band edges are those of the unstrained bulk crystals in HSE06, plus any spin–orbit shift from r²SCAN in VASP, lined up by the atoms' potentials in each slab's middle, and followed to the interface along any field there.", "check_against_measurements": {"summary": "The barriers were compared with published measurements on 249 pairs, whatever face was measured and with a pair's two barriers related by its measured gap, and were 0.45 eV off for electrons and 0.53 for holes (root mean square), with the largest misses on wide gaps. Their differences between two substrates under one metal beat predicting none, though for electrons only narrowly without the gaps of over 5 eV, but those between two metals on one substrate didn't: they were 0.44 eV off against 0.38, though 70% of those measured at 0.2 eV or more had the right sign. The works were compared with those of 62 pairs, mostly from liquid drops on ceramics or glass and then raised by 28% (the median by which the solid metals' calculated surface energies exceed their liquids' measured surface tensions), and were 0.76 J/m² too high on average, most of all on nitrides, SiC and diamond, and their differences were worse than predicting none (1.04 against 0.54 J/m²). The dipole is unchecked. Where two metals' barriers were calculated to differ by 0.65 eV or more, the measured difference was typically a third of that, so a ranking of metals is the calculation's, and may not hold in real contacts. The 25 electron barriers that were calculated at 0.6 eV or less, with 1.5 eV or more for holes, were 0.5 eV too low on average. About a fifth of the library was added after this comparison: most of its magnets, ordered alloys and semimetals, every crystal of over 24 atoms, and those with Pr, Nd or a noble gas. Eleven electron barriers with those metals, seven of them Cr's, were then 0.77 eV off, or 0.43 without Cr on BN, which was 2.2 eV too low. Three more were stopped unfinished.", "properties": {"electron barrier": {"bar": "missed, with an error in a change of substrate of 0.63 eV, against a bar of 0.40 and 1.31 for predicting no change", "least_change_taken_as_resolved": "0.65 eV"}, "hole barrier": {"bar": "missed, with an error in a change of substrate of 0.80 eV, against a bar of 0.40 and 1.71 for predicting no change", "least_change_taken_as_resolved": "0.8 eV"}}, "failed": {"a barrier's change between two metals on one substrate": "an error of 0.44 eV, against a bar of 0.40 and 0.38 for predicting no change", "work of separation": "an error in a change of 1.04 J/m², against a bar of 0.45 and 0.54 for predicting no change"}}, "known_limit": "Against measurements of liquid metals on crystals with a gap, this method's works of separation did worse than predicting no change. They are those of ideal, clean faces, and can be many times the measured ones, above all on diamond, SiC and nitrides. Where our DFT code holds a lanthanide's 4f shell in the core, it uses pslibrary's PAW files with an added f projector. That projector was set by agreement with VASP, so a repeat in VASP isn't wholly independent.", "warnings": ["The 4f electrons of Gd are held in the core, as for a trivalent atom, by pslibrary's PAW files with an added f projector that was set by agreement with VASP.", "Nothing tests how far the two crystals would react in time, or whether this interface could be grown. Other faces, endings or oxygen contents can give very different values."], "caution": "Some of these results are doubtful; see the notes after them.", "substrate": {"formula": "GdNbO4", "space_group": "C2/c", "lattice_lengths_A": [7.089, 11.015, 5.095], "face": "(010)", "cells_in_the_ending": 1, "outer_planes_before_relaxing": "O₂, GdNb at 1.0 Å, O₂ at 2.0 Å, O₂ at 2.7 Å", "on_the_relaxed_bare_face": "each element's outermost atom lies at a depth of 0.0 Å for O, 1.0 Å for Gd and 1.1 Å for Nb", "hse06_gap_eV": 5.19, "r2scan_rvv10_gap_without_spin_orbit_coupling_eV": 4.12, "spin_orbit_coupling_included": true, "bare_ionisation_energy_eV": 8.29, "bare_electron_affinity_eV": 3.1}, "film": {"formula": "Sb", "space_group": "R-3m", "lattice_lengths_A": [4.33, 4.33, 11.337], "face": "(0001)", "cells_in_the_ending": 1, "outer_planes_before_relaxing": "Sb, Sb at 1.5 Å", "note": "The lattice lengths are the unstrained crystal's, and the bare levels the strained film's.", "bare_work_function_eV": 4.36}, "fit": "5 cells of Sb(0001) on 3 of GdNbO₄(010), with [10-10] along [102], in 81.2 Å² and 184 atoms; the film is strained by +2.9% and −2.8% in the plane and −0.1% along its normal", "values": {"electron_barrier_eV": 1.3, "hole_barrier_eV": 3.89, "work_of_separation_J_per_m2": 0.36, "shortest_distance_across_A": 3.11, "interface_dipole_eV": -0.04}, "standard_errors": {}, "definitions": {"electron_barrier_eV": "The substrate's conduction edge less the Fermi level.", "hole_barrier_eV": "The Fermi level less the substrate's valence edge.", "work_of_separation_J_per_m2": "The energy to part the interface into two relaxed slabs, with the film still strained.", "shortest_distance_across_A": "The shortest distance between an atom of the substrate and one of the film.", "interface_dipole_eV": "How far joining raises the film's levels against the substrate's, from where a common vacuum level puts them."}, "search": ["the learned potential PET-MAD, with D3's dispersion, relaxed 32 placings, and has a work of separation of 0.43 J/m² for this one", "GdNbO₄ ends, before relaxing and in one cell of its face, in O₂, GdNb at 1.0 Å, O₂ at 2.0 Å, O₂ at 2.7 Å", "Sb ends, before relaxing and in one cell of its face, in Sb, Sb at 1.5 Å", "the potential has no spin, and was given Y in place of Gd"], "other_endings": [], "bonding": "shortest distance across 3.11 Å (Sb–O, the film's atom first); contacts within 1.17 times their covalent radii and 0.7 Å of both atoms' shortest: Sb–Gd 3.7 per nm² at 3.78–3.86 Å", "structure": {"cell_A": [[5.493, 5.31, 0.0], [-9.792, 5.31, 0.0], [0.0, 0.0, 50.4]], "symbols": "O O Gd Nb O O O O Nb Gd O O O O Gd Nb O O O O Nb Gd O O O O Gd Nb O O O O Nb Gd O O O O Gd Nb O O O O Nb Gd O O O O Gd Nb O O O O Nb Gd O O O O Gd Nb O O O O Nb Gd O O O O Gd Nb O O O O Nb Gd O O O O Gd Nb O O O O Nb Gd O O O O Gd Nb O O O O Nb Gd O O O O Gd Nb O O O O Nb Gd O O O O Gd Nb O O O O Nb Gd O O O O Gd Nb O O O O Nb Gd O O Sb Sb Sb Sb Sb Sb Sb Sb Sb Sb Sb Sb Sb Sb Sb Sb Sb Sb Sb Sb Sb Sb Sb Sb Sb Sb Sb Sb Sb Sb Sb Sb Sb Sb Sb Sb Sb Sb Sb Sb", "substrate_atoms": 144, "positions_from_the_learned_potential_A": [[-4.95, 4.22, 7.05], [-1.89, 6.41, 7.05], [-3.22, 7.97, 8.04], [-0.88, 5.31, 8.09], [-7.19, 4.04, 8.91], [0.35, 6.58, 8.91], [-2.25, 6.63, 9.72], [-4.19, 9.3, 9.73], [-3.42, 5.31, 10.5], [-0.68, 7.97, 10.74], [-4.64, 6.16, 11.61], [-7.3, 4.46, 11.61], [-2.03, 7.12, 12.49], [-4.42, 8.81, 12.49], [-5.97, 5.31, 13.38], [-3.22, 7.96, 13.63], [-4.38, 6.67, 14.45], [-2.07, 9.26, 14.45], [-5.02, 3.95, 15.16], [-1.83, 6.67, 15.16], [-0.68, 7.96, 15.98], [-3.42, 5.31, 16.22], [-1.87, 8.81, 17.12], [0.52, 7.12, 17.12], [-4.78, 4.47, 18.0], [-2.07, 6.15, 18.0], [-3.22, 7.96, 18.89], [-0.88, 5.31, 19.14], [-7.12, 4.01, 19.96], [0.27, 6.61, 19.96], [-2.27, 6.61, 20.66], [-4.18, 9.32, 20.66], [-3.42, 5.31, 21.48], [-0.68, 7.96, 21.73], [-4.62, 6.15, 22.63], [-7.32, 4.47, 22.63], [-2.01, 7.11, 23.52], [-4.44, 8.81, 23.5], [-5.97, 5.31, 24.35], [-3.23, 7.97, 24.61], [-4.41, 6.66, 25.41], [-2.04, 9.27, 25.41], [-4.94, 3.95, 26.2], [-1.9, 6.67, 26.22], [-0.67, 7.96, 26.98], [-3.42, 5.3, 27.1], [-1.7, 9.02, 28.07], [0.37, 6.91, 28.06], [-4.55, 9.53, 7.05], [-6.99, 6.41, 7.05], [1.47, 2.66, 8.04], [-5.97, 5.31, 8.09], [3.0, 4.04, 8.91], [-4.74, 6.58, 8.91], [-7.35, 6.63, 9.72], [0.51, 3.99, 9.73], [-8.52, 5.31, 10.5], [-5.77, 7.97, 10.74], [0.06, 0.85, 11.61], [2.89, 4.46, 11.61], [-7.13, 7.12, 12.49], [0.28, 3.5, 12.49], [4.22, 5.31, 13.38], [1.47, 2.66, 13.63], [0.32, 1.36, 14.45], [2.62, 3.95, 14.45], [-4.62, 9.26, 15.16], [-6.92, 6.67, 15.16], [-5.77, 7.96, 15.98], [-8.52, 5.31, 16.22], [2.83, 3.5, 17.12], [-4.58, 7.12, 17.12], [-4.38, 9.78, 18.0], [-7.16, 6.15, 18.0], [1.47, 2.66, 18.89], [-5.97, 5.31, 19.14], [3.07, 4.01, 19.96], [-4.82, 6.61, 19.96], [-7.37, 6.61, 20.66], [0.52, 4.01, 20.66], [-8.52, 5.31, 21.48], [-5.77, 7.96, 21.73], [0.08, 0.84, 22.63], [2.87, 4.47, 22.63], [-7.1, 7.11, 23.52], [0.26, 3.5, 23.52], [4.22, 5.31, 24.35], [1.47, 2.65, 24.62], [0.29, 1.34, 25.41], [2.66, 3.96, 25.4], [-4.53, 9.24, 26.18], [-7.01, 6.68, 26.23], [-5.76, 7.96, 26.98], [-8.52, 5.29, 27.08], [3.04, 3.77, 28.06], [-4.75, 6.89, 28.07], [0.15, 4.22, 7.05], [3.2, 6.41, 7.05], [-3.62, 2.66, 8.04], [4.22, 5.31, 8.09], [-2.1, 4.04, 8.91], [-0.05, 1.27, 8.91], [2.84, 6.63, 9.72], [-4.59, 3.99, 9.73], [1.67, 5.31, 10.5], [-1.07, 2.66, 10.74], [0.45, 6.16, 11.61], [-2.21, 4.46, 11.61], [-2.43, 1.81, 12.49], [-4.82, 3.5, 12.49], [-0.88, 5.31, 13.38], [-3.62, 2.66, 13.63], [0.72, 6.67, 14.45], [-2.47, 3.95, 14.45], [0.08, 3.95, 15.16], [-2.23, 1.36, 15.16], [-1.07, 2.66, 15.98], [1.67, 5.31, 16.22], [-2.27, 3.5, 17.12], [0.12, 1.81, 17.12], [0.32, 4.47, 18.0], [3.03, 6.15, 18.0], [-3.62, 2.66, 18.89], [4.22, 5.31, 19.14], [-2.03, 4.01, 19.96], [-0.12, 1.3, 19.96], [2.82, 6.61, 20.66], [-4.57, 4.01, 20.66], [1.67, 5.31, 21.48], [-1.07, 2.66, 21.73], [0.48, 6.15, 22.63], [-2.23, 4.47, 22.63], [-2.41, 1.81, 23.5], [-4.84, 3.51, 23.51], [-0.88, 5.31, 24.36], [-3.62, 2.66, 24.61], [0.69, 6.66, 25.4], [-2.43, 3.96, 25.41], [0.16, 3.93, 26.24], [-2.3, 1.37, 26.17], [-1.08, 2.64, 26.98], [1.69, 5.32, 27.08], [-2.11, 3.7, 28.07], [-0.09, 1.53, 28.07], [3.14, 4.31, 43.35], [2.69, 6.78, 41.85], [-0.41, 0.75, 39.52], [-0.86, 3.22, 38.03], [2.78, 6.76, 35.77], [-0.34, 0.74, 34.27], [3.39, 4.26, 31.99], [2.89, 6.66, 30.43], [0.32, 7.49, 43.35], [-5.62, 4.65, 41.85], [-3.23, 3.93, 39.52], [-3.68, 6.4, 38.03], [-5.53, 4.64, 35.77], [-3.17, 3.93, 34.27], [0.55, 7.44, 31.93], [-5.33, 4.61, 30.45], [-1.02, 3.24, 43.35], [-1.47, 5.72, 41.85], [0.93, 4.99, 39.52], [0.48, 7.47, 38.03], [-1.38, 5.7, 35.77], [0.98, 4.98, 34.27], [-0.8, 3.16, 31.89], [-1.27, 5.67, 30.44], [-7.99, 5.37, 43.35], [1.35, 2.53, 41.85], [-6.04, 7.12, 39.52], [3.3, 4.28, 38.03], [1.44, 2.51, 35.77], [-5.98, 7.11, 34.28], [-7.72, 5.32, 31.96], [1.62, 2.48, 30.47], [-3.83, 6.43, 43.35], [-4.28, 8.9, 41.85], [-1.89, 8.18, 39.52], [-7.83, 5.34, 38.03], [-4.2, 8.88, 35.77], [-1.83, 8.18, 34.28], [-3.59, 6.4, 31.97], [-4.04, 8.9, 30.47]], "relaxed_positions_A": [[-4.95, 4.22, 7.05], [-1.89, 6.41, 7.05], [-3.22, 7.97, 8.04], [-0.88, 5.31, 8.09], [-7.19, 4.04, 8.91], [0.35, 6.58, 8.91], [-2.25, 6.63, 9.72], [-4.19, 9.3, 9.73], [-3.42, 5.31, 10.5], [-0.68, 7.97, 10.74], [-4.64, 6.16, 11.61], [-7.3, 4.46, 11.61], [-2.03, 7.12, 12.49], [-4.42, 8.81, 12.49], [-5.97, 5.31, 13.38], [-3.22, 7.96, 13.63], [-4.38, 6.67, 14.45], [-2.07, 9.26, 14.45], [-5.02, 3.95, 15.16], [-1.83, 6.67, 15.16], [-0.68, 7.96, 15.98], [-3.42, 5.31, 16.22], [-1.87, 8.81, 17.12], [0.52, 7.12, 17.12], [-4.78, 4.47, 18.0], [-2.07, 6.15, 18.0], [-3.22, 7.96, 18.89], [-0.88, 5.31, 19.14], [-7.12, 4.01, 19.96], [0.27, 6.61, 19.96], [-2.27, 6.61, 20.66], [-4.18, 9.32, 20.66], [-3.42, 5.31, 21.48], [-0.68, 7.96, 21.73], [-4.62, 6.15, 22.63], [-7.32, 4.47, 22.63], [-2.03, 7.12, 23.52], [-4.42, 8.81, 23.51], [-5.97, 5.3, 24.41], [-3.23, 7.96, 24.65], [-4.41, 6.66, 25.44], [-2.04, 9.26, 25.44], [-4.94, 3.95, 26.22], [-1.91, 6.66, 26.24], [-0.68, 7.97, 27.01], [-3.43, 5.3, 27.21], [-1.7, 9.0, 28.11], [0.36, 6.94, 28.1], [-4.55, 9.53, 7.05], [-6.99, 6.41, 7.05], [1.47, 2.66, 8.04], [-5.97, 5.31, 8.09], [3.0, 4.04, 8.91], [-4.74, 6.58, 8.91], [-7.35, 6.63, 9.72], [0.51, 3.99, 9.73], [-8.52, 5.31, 10.5], [-5.77, 7.97, 10.74], [0.06, 0.85, 11.61], [2.89, 4.46, 11.61], [-7.13, 7.12, 12.49], [0.28, 3.5, 12.49], [4.22, 5.31, 13.38], [1.47, 2.66, 13.63], [0.32, 1.36, 14.45], [2.62, 3.95, 14.45], [-4.62, 9.26, 15.16], [-6.92, 6.67, 15.16], [-5.77, 7.96, 15.98], [-8.52, 5.31, 16.22], [2.83, 3.5, 17.12], [-4.58, 7.12, 17.12], [-4.38, 9.78, 18.0], [-7.16, 6.15, 18.0], [1.47, 2.66, 18.89], [-5.97, 5.31, 19.14], [3.07, 4.01, 19.96], [-4.82, 6.61, 19.96], [-7.37, 6.61, 20.66], [0.52, 4.01, 20.66], [-8.52, 5.31, 21.48], [-5.77, 7.96, 21.73], [0.08, 0.84, 22.63], [2.87, 4.47, 22.63], [-7.12, 7.12, 23.53], [0.27, 3.5, 23.54], [4.22, 5.31, 24.39], [1.47, 2.65, 24.66], [0.29, 1.35, 25.44], [2.65, 3.96, 25.44], [-4.53, 9.24, 26.19], [-7.02, 6.68, 26.25], [-5.77, 7.97, 27.01], [-8.54, 5.29, 27.19], [3.07, 3.76, 28.1], [-4.78, 6.91, 28.11], [0.15, 4.22, 7.05], [3.2, 6.41, 7.05], [-3.62, 2.66, 8.04], [4.22, 5.31, 8.09], [-2.1, 4.04, 8.91], [-0.05, 1.27, 8.91], [2.84, 6.63, 9.72], [-4.59, 3.99, 9.73], [1.67, 5.31, 10.5], [-1.07, 2.66, 10.74], [0.45, 6.16, 11.61], [-2.21, 4.46, 11.61], [-2.43, 1.81, 12.49], [-4.82, 3.5, 12.49], [-0.88, 5.31, 13.38], [-3.62, 2.66, 13.63], [0.72, 6.67, 14.45], [-2.47, 3.95, 14.45], [0.08, 3.95, 15.16], [-2.23, 1.36, 15.16], [-1.07, 2.66, 15.98], [1.67, 5.31, 16.22], [-2.27, 3.5, 17.12], [0.12, 1.81, 17.12], [0.32, 4.47, 18.0], [3.03, 6.15, 18.0], [-3.62, 2.66, 18.89], [4.22, 5.31, 19.14], [-2.03, 4.01, 19.96], [-0.12, 1.3, 19.96], [2.82, 6.61, 20.66], [-4.57, 4.01, 20.66], [1.67, 5.31, 21.48], [-1.07, 2.66, 21.73], [0.48, 6.15, 22.63], [-2.23, 4.47, 22.63], [-2.43, 1.81, 23.5], [-4.82, 3.5, 23.51], [-0.88, 5.31, 24.41], [-3.62, 2.65, 24.64], [0.69, 6.67, 25.43], [-2.44, 3.95, 25.44], [0.16, 3.93, 26.27], [-2.31, 1.37, 26.18], [-1.09, 2.64, 27.01], [1.69, 5.33, 27.18], [-2.13, 3.65, 28.11], [-0.14, 1.53, 28.11], [3.17, 4.35, 43.42], [2.72, 6.82, 41.92], [-0.38, 0.79, 39.59], [-0.83, 3.26, 38.1], [2.81, 6.8, 35.84], [-0.32, 0.76, 34.33], [3.41, 4.28, 32.07], [2.91, 6.67, 30.51], [0.35, 7.53, 43.42], [-5.59, 4.7, 41.92], [-3.19, 3.97, 39.59], [-3.64, 6.45, 38.1], [-5.5, 4.68, 35.84], [-3.14, 3.96, 34.33], [0.58, 7.46, 32.01], [-5.31, 4.62, 30.51], [-0.98, 3.29, 43.42], [-1.43, 5.76, 41.92], [0.96, 5.04, 39.59], [0.51, 7.51, 38.1], [-1.35, 5.74, 35.84], [1.01, 5.01, 34.33], [-0.79, 3.18, 31.99], [-1.24, 5.68, 30.52], [-7.96, 5.41, 43.42], [1.38, 2.57, 41.92], [-6.01, 7.16, 39.59], [3.33, 4.32, 38.1], [1.47, 2.55, 35.84], [-5.95, 7.14, 34.34], [-7.7, 5.33, 32.03], [1.63, 2.5, 30.55], [-3.8, 6.47, 43.42], [-4.25, 8.94, 41.92], [-1.86, 8.22, 39.59], [-7.8, 5.38, 38.1], [-4.17, 8.93, 35.84], [-1.8, 8.21, 34.33], [-3.57, 6.44, 32.03], [-4.04, 8.92, 30.52]], "largest_force_eV_per_A": 0.078}, "notes_on_the_results": {"warnings": ["Sb has few states at its Fermi level, which its faces, strain or doping can therefore move, and it's calculated without spin–orbit coupling."]}, "run_times": ["structure search with the learned potential PET-MAD and D3 (184 atoms): 330 s on 16 vCPUs (AMD EPYC).", "r²SCAN+rVV10 potentials and edges of a bulk crystal in our DFT code (12 atoms): 18 s on 16 vCPUs (AMD EPYC).", "HSE06 band edges of a bulk crystal in our DFT code (12 atoms): 48 s on 16 vCPUs (AMD EPYC).", "r²SCAN+rVV10 relaxation of a slab in our DFT code, 3 runs (144 to 184 atoms): 317 to 4,398 s each on 16 vCPUs (AMD EPYC, Intel Xeon).", "r²SCAN+rVV10 single point of a slab in our DFT code (184 atoms): 2,748 s on 60 vCPUs (Intel Xeon).", "r²SCAN+rVV10 single point of a slab in our DFT code (144 atoms): 760 s on 16 vCPUs (AMD EPYC).", "r²SCAN+rVV10 relaxation of a slab in our DFT code (40 atoms): 35 s on 16 vCPUs (AMD EPYC).", "r²SCAN+rVV10 single point of a slab in our DFT code (40 atoms): 83 s on 16 vCPUs (Intel Xeon)."]}